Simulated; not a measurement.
{"title": "Diffusion of Pt through Ti₂AlC, as an interstitial", "series": ["Guests in Ti₂AlC, between the sites", "Pt in conducting carbides, between the sites"], "method": "Plane-wave PAW DFT in our DFT code, in a neutral periodic cell of the ideal crystal, of fixed size, at 0 K, with no zero-point energy or spin–orbit coupling. The learned potential PET-OMat-S 1.0 proposed starting structures, and gives none of the values. r²SCAN relaxed them with quicker settings: a 2×2×2 k-mesh, a smearing of 0.2 eV, coarser grids, larger cores for a host's late metals, and plane waves that fade out around 390 eV. r²SCAN's energies are single points at those structures, on a 6×6×5 mesh (interpolated from a coarser one) with that cutoff at 570 eV and a search for lower electronic and magnetic states, and are extrapolated from a smearing of 0.1 eV to none. PBEsol, RPBE and optB86b-vdW gave single points on the coarse mesh, with spin only where r²SCAN has moments and with those structures stretched to each one's own lattice, and take r²SCAN's correction for the mesh.", "search": "The potential found 19 forms and tried 71 paths between them. r²SCAN then made 18 relaxations, screened the saddles that could matter by single points, and made 20 climbing-image elastic bands, from bent starts. No saddle's vibrations were calculated. The search lets the guest push out a host atom that stays near, but adds no other defect to the ideal crystal. This is diffusion through the perfect lattice, while in a real film grain boundaries are often much faster.", "definitions": "The migration barrier is the highest saddle of the lowest path found on which the guest can travel without end, over the defect's lowest form. The highest saddle over the guest's own element is the solution energy plus the barrier. The guest comes from face-centred cubic Pt. The host's formation energy takes its carbon from diamond. A relaxation volume is by how much the defect would swell the crystal at a fixed shape (which the bulk modulus also assumes), and directions are on the conventional cell's three axes.", "known_errors": "Interstitials' barriers in compounds haven't been checked against measurements. In tests, a final mesh 1.6 times as dense moved 9 barriers by 0.01 eV on average (0.4% of their size, and 0.03 eV at most), and 21 vacancies' formation energies by 0.03 eV on average (1.4% of their size, and 0.13 eV at most). Cells of twice the size moved 14 barriers by 0.09 eV on average (3.0% of their size, and 0.39 eV at most), and 12 vacancies' formation energies by 0.07 eV on average (2.3% of their size, and 0.29 eV at most). VASP in our DFT code's place moved 7 barriers by 0.01 eV on average (0.3% of their size, and 0.02 eV at most), and 4 vacancies' formation energies by 0.01 eV on average (0.3% of their size, and 0.02 eV at most). The search can miss a lower path or form. Of 53 routes that a test searched again, twice as hard and with other potentials, 4 ended with a saddle or a resting form over 0.1 eV lower, and 2 with one that much higher, by up to 23% of the barrier. ", "host": {"name": "Ti₂AlC", "structure": "layered MAX phase", "space_group": "P6_3/mmc (194)", "r²SCAN lattice constants, Å": [3.055, 3.055, 13.717], "r²SCAN bulk modulus, GPa": 147, "supercell": "128 sites, at least 12.22 Å from their images", "formation energy, eV per atom": {"r²SCAN": -0.83, "PBEsol": -0.77, "RPBE": -0.74, "optB86b-vdW": -0.77}, "r²SCAN mean Bader charges, e": {"Ti": 1.45, "Al": -0.82, "C": -2.07}}, "values": {"migration barrier, eV": {"r²SCAN": 0.46, "PBEsol": 0.43, "RPBE": 0.42, "optB86b-vdW": 0.41}, "solution energy, eV": {"r²SCAN": -0.93, "PBEsol": -0.67, "RPBE": -0.74, "optB86b-vdW": -0.72}, "highest saddle over the guest's own element, eV": {"r²SCAN": -0.47, "PBEsol": -0.24, "RPBE": -0.32, "optB86b-vdW": -0.32}, "directions": "That barrier is for travel within the (0 0 1) plane or any equivalent.", "migration barrier in all three dimensions (an upper bound), eV": {"r²SCAN": 9.3, "PBEsol": 8.97, "RPBE": 8.63, "optB86b-vdW": 8.87}, "agreement": "r²SCAN, PBEsol, RPBE and optB86b-vdW put the migration barrier from 0.41 to 0.46 eV, a spread of 11% of r²SCAN's value."}, "rates": {"about": "Each is log₁₀ of a rate in s⁻¹, as ν exp(−E/kT) with that functional's energy. ν is 1.4 THz, the frequency in a sine-shaped well of the limiting hop's r²SCAN height, length and mass. That leaves out the entropy and the number of equivalent hops, which can add two or more decades, and an error of 0.1 eV is 0.75 decades at 400 °C.", "one interstitial's passages over the highest saddle": {"100 °C": {"r²SCAN": 6.0, "PBEsol": 6.3, "RPBE": 6.5, "optB86b-vdW": 6.6}, "400 °C": {"r²SCAN": 8.7, "PBEsol": 8.9, "RPBE": 9.0, "optB86b-vdW": 9.1}, "800 °C": {"r²SCAN": 10.0, "PBEsol": 10.1, "RPBE": 10.2, "optB86b-vdW": 10.2}}}, "the lowest form, in r²SCAN": {"form": "The guest lies off the sites, 1.75 Å from the nearest.", "guest's nearest atoms' distances, Å": {"Al": [2.31, 2.31, 2.31], "Ti": [2.85, 2.86, 2.86, 2.86, 2.87, 2.87]}, "guest's Bader charge, e": -3.51, "guest's Bader volume, Å³": 31.5, "guest's moment, μB": 0.0, "relaxation volume, Å³": 13.5, "atoms around the guest (x y z from it, Å)": "Al 0.00 -2.31 0.00; Al -1.97 1.21 0.00; Al 1.98 1.19 0.00; Ti -1.52 -0.87 2.25; Ti -1.52 -0.87 -2.26; Ti 1.53 -0.87 2.25; Ti 1.53 -0.87 -2.26; Ti 0.00 1.77 2.26; Ti 0.00 1.77 -2.26; C 0.00 0.01 3.42; C 0.00 0.01 -3.43"}, "the highest saddle, in r²SCAN": {"on a hop in which": "the guest moves 2.37 Å and an atom of Al moves 1.23 Å", "guest's nearest atoms' distances, Å": {"Al": [2.31, 2.54, 2.56], "Ti": [2.58, 2.58]}, "guest's moment, μB": 0.0, "relaxation volume, Å³": 12.3, "atoms around the guest (x y z from it, Å)": "Al 1.97 -1.20 0.00; Al -0.97 2.34 0.00; Al -2.53 -0.36 0.00; Ti -0.97 0.54 -2.32; Ti -0.97 0.54 2.32; Al 2.06 2.30 0.00; Al -0.97 -2.96 0.00; Ti 2.12 0.52 -2.27; Ti 2.12 0.52 2.27; Ti 0.59 -2.13 -2.27; Ti 0.59 -2.13 2.27"}, "path": {"about": "Energies here are r²SCAN's with the quicker settings, over form A, which is the lowest with the final ones. These hops can be repeated without end, and each round advances the guest by 3.05 Å along [1 1 0] on average.", "forms": {"A": {"energy, eV": 0.0, "form": "The guest lies off the sites, 1.75 Å from the nearest."}, "B": {"energy, eV": 0.05, "form": "The guest lies off the sites, 1.15 Å from the nearest. Empty or shared site: Al (1.2 Å from the guest). An atom of Al lies off the sites, 2.34 Å from the guest."}}, "hops": [{"from": "A", "to": "B", "in which": "an atom of Al moves 1.24 Å", "top, eV": 0.11}, {"from": "B", "to": "A", "in which": "the guest moves 2.37 Å and an atom of Al moves 1.23 Å", "top, eV": 0.44}]}, "run_times": ["r²SCAN relaxation of the perfect supercell, in our DFT code (128 atoms): 74 s on 16 vCPUs (AMD EPYC).", "r²SCAN single points at the full cutoff, on the fine mesh with a search for lower electronic states, and on the coarse mesh, in our DFT code, 5 runs (128 to 129 atoms): 42 to 49 s each on one H100.", "single points in PBEsol, RPBE, optB86b-vdW, in our DFT code, 2 runs (128 to 129 atoms): 17 to 33 s each on one H100.", "relaxations of a reference crystal or molecule in each functional, in our DFT code, 10 runs (1 to 8 atoms): 6 to 54 s each on 8 vCPUs (AMD EPYC).", "a search for forms and paths with the learned potential PET-OMat-S 1.0, which only proposes structures (129 atoms): 1,152 s on 8 vCPUs (AMD EPYC).", "a stretch of the search for the lowest path, which is many r²SCAN relaxations and elastic bands, in our DFT code (129 atoms): 482 s on one H100."]}